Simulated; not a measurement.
{"formula": "La8Si5Bi", "space_group": "I-4", "property": "orbital make-up of the electronic states", "method": {"name": "r²SCAN, with Löwdin's projections of the states", "program": "our DFT code", "known_error": "In our tests on 61 crystals, our DFT code and VASP agreed within 0.05 eV on a centre and 1 point on a share nine times in ten, but another choice of orbitals often changes a share by 10 to 60% of itself, and typically moves a centre by 0.1 eV, or by 0.3 for an early metal's d and 0.7 for a metal's p."}, "notes": ["Our DFT code projects the states on free atoms' orbitals, made orthogonal by Löwdin's method, and our own script averages over energy, so counts and shares are approximate.", "A shell's centre is the mean energy of the middle 80% of its filled states, over all its element's atoms, and its marks are the means around their 10% and 90% points. Its count includes its share of the bonds, so a formally empty shell has one too.", "Energies are from the Fermi level, and states are counted down to −12 eV, or −17 for La 5d, Si 3p, Bi 6s and Bi 6p. A shell may have gaps between its marks, so its centre is a mean and needn't be a level. Weight in a distant band can pull a mark far out, and the centre too.", "Densities of states are of both spins, and are converged to about 5%, except beside narrow peaks and in dips. Those at the Fermi level are averaged over about 0.1 eV, so beside a steep edge they take in its tail.", "The rest of the states lies in shells that aren't named, such as most elements' outer s, or in no orbital, as between the atoms. Most metals' empty p shells aren't projected on, so their neighbours' counts and shares take in part of that weight.", "The d shell of La is wide enough to take in part of the neighbours' states, so its weight in the filled states and at the Fermi level can be too high.", "The f shell of La is empty in the free atom, so its count is mixed in from other states, and its weight in the filled states and at the Fermi level depends much on the projection.", "These states are calculated without spin–orbit coupling, which would split Bi 6p."], "values": {"filled_shells": {"La 5d": {"electrons_per_atom": 2.0, "centre_eV": -2.02, "lower_mark_eV": null, "upper_mark_eV": -0.7}, "La 4f": {"electrons_per_atom": 0.1, "centre_eV": -1.35, "lower_mark_eV": -3.8, "upper_mark_eV": -0.6}, "Si 3p": {"electrons_per_atom": 3.0, "centre_eV": -1.55, "lower_mark_eV": -2.6, "upper_mark_eV": -0.8}, "Bi 6s": {"electrons_per_atom": 1.5, "centre_eV": -10.88, "lower_mark_eV": -10.9, "upper_mark_eV": -10.6}, "Bi 6p": {"electrons_per_atom": 3.6, "centre_eV": -2.45, "lower_mark_eV": -3.1, "upper_mark_eV": -1.2}}, "states_at_the_fermi_level_per_eV_per_atom": 0.62, "mean_states_per_eV_per_atom_in_ranges_from_the_fermi_level": {"−1.5 to 0 eV": 0.74, "−0.3 to 0 eV": 0.24, "0 to 0.3 eV": 1.0, "0 to 1.5 eV": 1.02}, "shares_at_the_fermi_level_percent": {"La 5d": 82, "Si 3p": 6, "La 4f": 6, "Bi 6p": 1, "the rest": 5}, "states_at_the_fermi_level_per_eV_per_atom_of_its_element": {"La 5d": 0.9, "La 4f": 0.064, "Si 3p": 0.1, "Bi 6s": 0.006, "Bi 6p": 0.069}}, "structure": {"cell": {"a": 9.452, "c": 9.412}, "sites": [["La", "8g", 0.0657, 0.3122, 0.9356], ["La", "8g", 0.0694, 0.169, 0.3126], ["Si", "2a", 0, 0, 0], ["Si", "8g", 0.1263, 0.2496, 0.6238], ["Bi", "2c", 0, 0.5, 0.25]], "relaxed_in": "r²SCAN", "starting_structure": "a guess, made by putting other elements into a known structure and scaling its cell"}, "ground_state": {"method": "r²SCAN", "program": "our DFT code", "energy_above_hull_meV_per_atom": 10, "magnetic_order": "none"}, "notes_on_the_results": {"notes": ["Part of La 5d lies far down, among the s bands, which pull its lower mark down to −5.9 eV, so that isn't given as a value.", "Within 1.5 eV of the Fermi level the density of states, per eV and atom and averaged over about 0.1 eV, is highest (1.72) at the upper end of that range. Within 1.5 eV of the Fermi level it is lowest (0.022) at −0.35 eV."]}, "run_times": {"this_property": ["Our DFT code, r²SCAN single point with density of states (14 atoms, 6×6×6 k-mesh, 10×10×10 k-mesh for the density of states): 96 s on 16 vCPUs (AMD EPYC)."]}}